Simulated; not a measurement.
{"material": "P6₃/mmc Sr(0001) on P2₁/m HfSe₃(001)", "family": "metals on semiconductors and insulators", "design": {"substrate": "HfSe3", "film": "Sr", "fit": 1}, "method": "One abrupt interface between two stoichiometric slabs in vacuum, at 0 K, with the film strained to the substrate. Indices are on the axes of each space group's standard setting. Each crystal was relaxed beforehand in r²SCAN+rVV10 in VASP. The learned potential PET-MAD ranked its faces and endings, and with D3 chose the arrangement, and but for magnetic metals and some other magnets set the film's thinning and inner displacements and each slab's far face, which DFT holds as they are. r²SCAN+rVV10 in our DFT code (PAW, 480 eV, dipole correction) relaxed up to 6 Å on each side of the interface, and the same atoms of each slab alone, for up to three pairs of endings. The values are those of the pair with the highest work of separation less the cost of its two cuts, which is the potential's less what the bare slabs gain in DFT. Band edges are those of the unstrained bulk crystals in HSE06, plus any spin–orbit shift from r²SCAN in VASP, lined up by the atoms' potentials in each slab's middle, and followed to the interface along any field there.", "check_against_measurements": {"summary": "The barriers were compared with published measurements on 249 pairs, whatever face was measured and with a pair's two barriers related by its measured gap, and were 0.45 eV off for electrons and 0.53 for holes (root mean square), with the largest misses on wide gaps. Their differences between two substrates under one metal beat predicting none, though for electrons only narrowly without the gaps of over 5 eV, but those between two metals on one substrate didn't: they were 0.44 eV off against 0.38, though 70% of those measured at 0.2 eV or more had the right sign. The works were compared with those of 62 pairs, mostly from liquid drops on ceramics or glass and then raised by 28% (the median by which the solid metals' calculated surface energies exceed their liquids' measured surface tensions), and were 0.76 J/m² too high on average, most of all on nitrides, SiC and diamond, and their differences were worse than predicting none (1.04 against 0.54 J/m²). The dipole is unchecked. Where two metals' barriers were calculated to differ by 0.65 eV or more, the measured difference was typically a third of that, so a ranking of metals is the calculation's, and may not hold in real contacts. The 25 electron barriers that were calculated at 0.6 eV or less, with 1.5 eV or more for holes, were 0.5 eV too low on average. About a fifth of the library was added after this comparison: most of its magnets, ordered alloys and semimetals, every crystal of over 24 atoms, and those with Pr, Nd or a noble gas. Eleven electron barriers with those metals, seven of them Cr's, were then 0.77 eV off, or 0.43 without Cr on BN, which was 2.2 eV too low. Three more were stopped unfinished.", "properties": {"electron barrier": {"bar": "missed, with an error in a change of substrate of 0.63 eV, against a bar of 0.40 and 1.31 for predicting no change", "least_change_taken_as_resolved": "0.65 eV"}, "hole barrier": {"bar": "missed, with an error in a change of substrate of 0.80 eV, against a bar of 0.40 and 1.71 for predicting no change", "least_change_taken_as_resolved": "0.8 eV"}}, "failed": {"a barrier's change between two metals on one substrate": "an error of 0.44 eV, against a bar of 0.40 and 0.38 for predicting no change", "work of separation": "an error in a change of 1.04 J/m², against a bar of 0.45 and 0.54 for predicting no change"}}, "known_limit": "Against measurements of liquid metals on crystals with a gap, this method's works of separation did worse than predicting no change. They are those of ideal, clean faces, and can be many times the measured ones, above all on diamond, SiC and nitrides.", "warnings": ["Nothing tests how far the two crystals would react in time, or whether this interface could be grown. Other faces, endings or oxygen contents can give very different values."], "caution": "Some of these results are doubtful; see the notes after them.", "substrate": {"formula": "HfSe3", "space_group": "P2_1/m", "lattice_lengths_A": [5.377, 3.723, 9.495], "face": "(001)", "cells_in_the_ending": 1, "outer_planes_before_relaxing": "Se₂, Hf at 1.6 Å, Se at 2.6 Å", "on_the_relaxed_bare_face": "each element's outermost atom lies at a depth of 0.0 Å for Se and 1.6 Å for Hf", "hse06_gap_eV": 0.83, "r2scan_rvv10_gap_without_spin_orbit_coupling_eV": 0.45, "spin_orbit_coupling_included": true, "bare_ionisation_energy_eV": 5.63, "bare_electron_affinity_eV": 4.8}, "film": {"formula": "Sr", "space_group": "P6_3/mmc", "lattice_lengths_A": [4.275, 4.275, 7.102], "face": "(0001)", "cells_in_the_ending": 1, "outer_planes_before_relaxing": "Sr, Sr at 3.6 Å", "note": "The lattice lengths are the unstrained crystal's, and the bare levels the strained film's.", "bare_work_function_eV": 2.79}, "fit": "5 cells of Sr(0001) on 4 of HfSe₃(001), with [1-100] along [010], in 80.1 Å² and 116 atoms; the film is strained by +0.6% and +0.5% in the plane and −0.2% along its normal", "values": {"electron_barrier_eV": 0.1, "hole_barrier_eV": 0.72, "work_of_separation_J_per_m2": 2.05, "shortest_distance_across_A": 2.99, "interface_dipole_eV": -2.11}, "standard_errors": {"electron_barrier_eV": 0.2, "hole_barrier_eV": 0.2, "interface_dipole_eV": 0.2}, "definitions": {"electron_barrier_eV": "The substrate's conduction edge less the Fermi level.", "hole_barrier_eV": "The Fermi level less the substrate's valence edge.", "work_of_separation_J_per_m2": "The energy to part the interface into two relaxed slabs, with the film still strained.", "shortest_distance_across_A": "The shortest distance between an atom of the substrate and one of the film.", "interface_dipole_eV": "How far joining raises the film's levels against the substrate's, from where a common vacuum level puts them.", "standard_errors": "Rough allowances for tied endings, a field in a slab, charge in r²SCAN's bands or a semimetal's gap on the k-mesh. They aren't statistical, and leave out the method's own error."}, "search": ["the learned potential PET-MAD, with D3's dispersion, relaxed 32 placings, and has a work of separation of 2.02 J/m² for this one", "HfSe₃ ends, before relaxing and in one cell of its face, in Se₂, Hf at 1.6 Å, Se at 2.6 Å", "Sr ends, before relaxing and in one cell of its face, in Sr, Sr at 3.6 Å"], "other_endings": [], "bonding": "shortest distance across 2.99 Å (Sr–Se, the film's atom first); contacts within 1.17 times their covalent radii and 0.7 Å of both atoms' shortest: Sr–Se 22.5 per nm² at 2.99–3.54 Å, Sr–Hf 1.2 per nm² at 3.81 Å", "structure": {"cell_A": [[-7.446, 0.0, 0.0], [-3.723, -10.753, 0.0], [0.0, 0.0, 51.2]], "symbols": "Se Se Hf Se Se Hf Se Se Se Se Hf Se Se Hf Se Se Se Se Hf Se Se Hf Se Se Se Se Hf Se Se Hf Se Se Se Se Hf Se Se Hf Se Se Se Se Hf Se Se Hf Se Se Se Se Hf Se Se Hf Se Se Se Se Hf Se Se Hf Se Se Se Se Hf Se Se Hf Se Se Se Se Hf Se Se Hf Se Se Se Se Hf Se Se Hf Se Se Se Se Hf Se Se Hf Se Se Sr Sr Sr Sr Sr Sr Sr Sr Sr Sr Sr Sr Sr Sr Sr Sr Sr Sr Sr Sr", "substrate_atoms": 96, "positions_from_the_learned_potential_A": [[-6.51, -0.21, 6.73], [-6.52, -3.23, 6.75], [-4.66, -4.42, 8.35], [-4.65, -1.73, 9.34], [-6.52, -4.42, 10.32], [-6.52, -1.73, 11.31], [-4.65, -2.92, 12.91], [-4.65, -0.56, 12.94], [-6.52, -4.36, 16.15], [-6.52, -2.0, 16.18], [-4.65, -3.19, 17.78], [-4.65, -0.5, 18.76], [-6.52, -3.19, 19.75], [-6.52, -0.5, 20.73], [-4.65, -1.69, 22.32], [-4.65, -4.71, 22.36], [-6.52, -3.13, 25.57], [-6.52, -0.77, 25.6], [-4.65, -1.96, 27.2], [-4.67, -4.65, 28.2], [-6.51, -1.96, 29.16], [-6.51, -4.64, 30.16], [-4.73, -0.63, 31.8], [-4.61, -3.34, 31.74], [-2.79, -0.21, 6.73], [-2.8, -3.23, 6.75], [-8.38, -4.42, 8.35], [-0.93, -1.73, 9.34], [-2.79, -4.42, 10.32], [-2.79, -1.73, 11.31], [-8.38, -2.92, 12.91], [-0.93, -0.56, 12.94], [-2.79, -4.36, 16.15], [-2.79, -2.0, 16.18], [-8.38, -3.19, 17.78], [-0.93, -0.5, 18.76], [-2.79, -3.19, 19.75], [-2.79, -0.5, 20.73], [-0.93, -1.69, 22.32], [-8.38, -4.71, 22.36], [-2.79, -3.13, 25.57], [-2.79, -0.77, 25.6], [-0.93, -1.96, 27.2], [-8.36, -4.65, 28.2], [-2.79, -1.95, 29.17], [-2.79, -4.65, 30.11], [-0.86, -0.62, 31.81], [-8.43, -3.34, 31.74], [-6.51, -5.59, 6.73], [-6.52, -8.61, 6.75], [-4.66, -9.79, 8.35], [-4.65, -7.1, 9.34], [-6.52, -9.8, 10.32], [-6.52, -7.11, 11.31], [-4.65, -8.3, 12.91], [-4.65, -5.94, 12.94], [-6.52, -9.74, 16.15], [-6.52, -7.38, 16.18], [-4.65, -8.57, 17.78], [-4.65, -5.88, 18.76], [-6.52, -8.57, 19.75], [-6.52, -5.88, 20.73], [-4.65, -7.07, 22.32], [-4.65, -10.08, 22.36], [-6.52, -8.51, 25.57], [-6.52, -6.14, 25.6], [-4.65, -7.34, 27.2], [-4.66, -10.02, 28.24], [-6.52, -7.34, 29.16], [-6.51, -10.04, 30.19], [-4.61, -5.98, 31.73], [-4.7, -8.65, 31.77], [-2.79, -5.59, 6.73], [-10.24, -8.61, 6.75], [-8.38, -9.79, 8.35], [-8.38, -7.1, 9.34], [-10.24, -9.8, 10.32], [-2.79, -7.11, 11.31], [-8.38, -8.3, 12.91], [-8.38, -5.94, 12.94], [-10.24, -9.74, 16.15], [-2.79, -7.38, 16.18], [-8.38, -8.57, 17.78], [-8.38, -5.88, 18.76], [-10.24, -8.57, 19.75], [-2.79, -5.88, 20.73], [-8.38, -7.07, 22.32], [-8.38, -10.08, 22.36], [-10.24, -8.51, 25.57], [-2.79, -6.14, 25.6], [-8.38, -7.34, 27.2], [-8.37, -10.02, 28.24], [-2.79, -7.34, 29.16], [-10.24, -10.0, 30.17], [-8.41, -5.97, 31.73], [-8.32, -8.66, 31.79], [-4.03, -6.89, 44.47], [-10.24, -9.05, 41.02], [-4.03, -6.88, 37.5], [-10.24, -9.28, 34.01], [-7.76, -9.04, 44.47], [-2.8, -0.45, 41.02], [-7.75, -9.0, 37.56], [-2.8, -0.28, 34.07], [-4.03, -2.59, 44.47], [-2.8, -4.75, 41.02], [-4.03, -2.57, 37.52], [-2.79, -4.71, 33.92], [-0.31, -0.44, 44.47], [-6.52, -2.6, 41.02], [-0.3, -0.44, 37.57], [-6.53, -2.48, 33.89], [-7.76, -4.74, 44.47], [-6.52, -6.9, 41.02], [-7.74, -4.72, 37.5], [-6.52, -7.0, 33.84]], "relaxed_positions_A": [[-6.51, -0.21, 6.73], [-6.52, -3.23, 6.75], [-4.66, -4.42, 8.35], [-4.65, -1.73, 9.34], [-6.52, -4.42, 10.32], [-6.52, -1.73, 11.31], [-4.65, -2.92, 12.91], [-4.65, -0.56, 12.94], [-6.52, -4.36, 16.15], [-6.52, -2.0, 16.18], [-4.65, -3.19, 17.78], [-4.65, -0.5, 18.76], [-6.52, -3.19, 19.75], [-6.52, -0.5, 20.73], [-4.65, -1.69, 22.32], [-4.65, -4.71, 22.36], [-6.52, -3.13, 25.57], [-6.52, -0.77, 25.6], [-4.65, -1.96, 27.2], [-4.67, -4.65, 28.21], [-6.51, -1.96, 29.17], [-6.52, -4.65, 30.19], [-4.74, -0.62, 31.79], [-4.59, -3.34, 31.73], [-2.79, -0.21, 6.73], [-2.8, -3.23, 6.75], [-8.38, -4.42, 8.35], [-0.93, -1.73, 9.34], [-2.79, -4.42, 10.32], [-2.79, -1.73, 11.31], [-8.38, -2.92, 12.91], [-0.93, -0.56, 12.94], [-2.79, -4.36, 16.15], [-2.79, -2.0, 16.18], [-8.38, -3.19, 17.78], [-0.93, -0.5, 18.76], [-2.79, -3.19, 19.75], [-2.79, -0.5, 20.73], [-0.93, -1.69, 22.32], [-8.38, -4.71, 22.36], [-2.79, -3.13, 25.57], [-2.79, -0.77, 25.6], [-0.93, -1.96, 27.2], [-8.36, -4.65, 28.21], [-2.79, -1.96, 29.17], [-2.79, -4.66, 30.11], [-0.84, -0.62, 31.79], [-8.44, -3.34, 31.72], [-6.51, -5.59, 6.73], [-6.52, -8.61, 6.75], [-4.66, -9.79, 8.35], [-4.65, -7.1, 9.34], [-6.52, -9.8, 10.32], [-6.52, -7.11, 11.31], [-4.65, -8.3, 12.91], [-4.65, -5.94, 12.94], [-6.52, -9.74, 16.15], [-6.52, -7.38, 16.18], [-4.65, -8.57, 17.78], [-4.65, -5.88, 18.76], [-6.52, -8.57, 19.75], [-6.52, -5.88, 20.73], [-4.65, -7.07, 22.32], [-4.65, -10.08, 22.36], [-6.52, -8.51, 25.57], [-6.52, -6.14, 25.6], [-4.65, -7.34, 27.2], [-4.66, -10.03, 28.24], [-6.51, -7.34, 29.17], [-6.51, -10.05, 30.2], [-4.61, -5.99, 31.72], [-4.71, -8.65, 31.77], [-2.79, -5.59, 6.73], [-10.24, -8.61, 6.75], [-8.38, -9.79, 8.35], [-8.38, -7.1, 9.34], [-10.24, -9.8, 10.32], [-2.79, -7.11, 11.31], [-8.38, -8.3, 12.91], [-8.38, -5.94, 12.94], [-10.24, -9.74, 16.15], [-2.79, -7.38, 16.18], [-8.38, -8.57, 17.78], [-8.38, -5.88, 18.76], [-10.24, -8.57, 19.75], [-2.79, -5.88, 20.73], [-8.38, -7.07, 22.32], [-8.38, -10.08, 22.36], [-10.24, -8.51, 25.57], [-2.79, -6.14, 25.6], [-8.38, -7.34, 27.2], [-8.37, -10.03, 28.24], [-2.79, -7.35, 29.16], [-10.24, -10.0, 30.18], [-8.41, -6.0, 31.72], [-8.3, -8.65, 31.77], [-4.13, -6.86, 44.52], [-10.34, -9.02, 41.08], [-4.03, -6.88, 37.48], [-10.23, -9.26, 34.0], [-7.85, -9.01, 44.52], [-2.89, -0.42, 41.08], [-7.75, -8.99, 37.56], [-2.79, -0.27, 34.04], [-4.13, -2.56, 44.52], [-2.89, -4.72, 41.08], [-4.03, -2.56, 37.5], [-2.79, -4.72, 33.92], [-0.4, -0.4, 44.52], [-6.61, -2.57, 41.08], [-0.31, -0.44, 37.57], [-6.52, -2.47, 33.85], [-7.85, -4.71, 44.52], [-6.61, -6.87, 41.08], [-7.74, -4.71, 37.48], [-6.51, -6.99, 33.85]], "largest_force_eV_per_A": 0.032}, "notes_on_the_results": {"warnings": ["The Fermi level has reached r²SCAN's own conduction band, whose carriers hold it back, so the barriers are less sure. The edges are read just behind the relaxed atoms."]}, "run_times": ["structure search with the learned potential PET-MAD and D3 (116 atoms): 187 s on 16 vCPUs (AMD EPYC).", "r²SCAN+rVV10 potentials and edges of a bulk crystal in our DFT code (8 atoms): 6 s on 16 vCPUs (AMD EPYC).", "HSE06 band edges of a bulk crystal in our DFT code (8 atoms): 15 s on 16 vCPUs (AMD EPYC).", "r²SCAN+rVV10 relaxation of a slab in our DFT code, 2 runs (96 to 116 atoms): 72 to 242 s each on 16 vCPUs (AMD EPYC).", "r²SCAN+rVV10 single point of a slab in our DFT code (116 atoms): 349 s on 60 vCPUs (AMD EPYC).", "r²SCAN+rVV10 single point of a slab in our DFT code (96 atoms): 220 s on 16 vCPUs (AMD EPYC).", "r²SCAN+rVV10 relaxation of a slab in our DFT code (20 atoms): 42 s on 16 vCPUs (Intel Xeon).", "r²SCAN+rVV10 single point of a slab in our DFT code (20 atoms): 55 s on 16 vCPUs (AMD EPYC)."]}